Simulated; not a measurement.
{"film": "amorphous In–Zn oxide (In:Zn = 1:2)", "defect": "one added F", "series": "Added F atoms in amorphous In–Zn oxide (In:Zn = 1:2), from site to site", "method": "Plane-wave PAW DFT in our DFT code, at the one k-point (¼, ¼, ¼) and at the film's own fixed lattice. r²SCAN found the structures, with the middle of a smooth cutoff at 330 eV in the searches and then at 540 eV. HSE06, DD-PBE0 and HISS are single points at those structures, at 510 eV. DD-PBE0 has 1/ε∞ = 0.249 of exact exchange, by the film's calculated ε∞, and HISS is a double range-separated hybrid. An even number of electrons was relaxed without spin, and then tested for a lower magnetic state in r²SCAN, but not in the hybrids. \"HSE06, relaxed\" is no single point, but has each structure converged again in HSE06. At each charge DFT relaxed starting structures about the site. Where a first round of those gave a form of the wanted sort, with an even number of electrons, a learned potential proposed more. The lowest form of that sort was taken, which needn't be the lowest in the cell. Where hops were searched, it then settled, step by step, into any lower minimum that it reaches with its charge kept, either over less than 0.2 eV or, if that minimum is no hop away, by a way no higher than its lowest hop. The film wasn't annealed about it. Only the ion F⁻ was searched, between the film's atoms or in the place of an O that it pushes out. The first starts lay within about 3.5 Å of the chosen O, and were followed wherever they relaxed to. A hop moves the defect by over 1.5 Å, or changes which anions are bonded to each other. It keeps its charge all the way, and in r²SCAN has a barrier back of at least 0.15 eV. Ways on which the charge leaves for a band weren't aimed at, and don't count. A move of under 2.5 Å counts only if the ion both loses a metal and gains one. Changing places with an O was hardly searched. A hop may only cross the void that it's in, and leaving that can take several times as much, so the lowest doesn't show how mobile it is. A hop's barrier is r²SCAN's highest saddle over the start, with no zero-point energy or correction for images. Where it has several, those within 0.1 eV of that one were tested too, and some lower ones, as where its prefactor is large. Its rate adds the waiting time over any of them that lengthens the wait by a quarter or more in some method. An untested one may still be the slowest. A rate is along that one way, and counts no time in any minimum but the start. A hop's end may fall further. A single hop may be undone, so these aren't the activation energies of diffusion. Climbing-image nudged elastic bands (NEBs) ran towards the likeliest neighbouring minima. A saddle was sought at each hump, and any that converged was relaxed down both sides, until saddles, or NEBs with no hump, joined the two ends, or a few rounds had run. The lowest hops found are given, with each sort of end in turn. Rates are from harmonic transition-state theory with quantum modes and no thermal expansion, times Skodje and Truhlar's tunnelling factor for a parabolic barrier. A prefactor is one saddle's rate divided by exp(−barrier/kT), so it includes the zero-point energy, which the barrier leaves out. Every method's rate has r²SCAN's prefactor, in which any other mode within 15 cm⁻¹ of zero counts as 15. The modes are the whole cell's, at the lower cutoff. Structures and charges are r²SCAN's. A way that was still unjoined after a few rounds of NEBs was dropped, unless those put it under every joined hop, in which case more were run. In, Ga and Zn count as bonded to O, F or N within 2.65, 2.35 and 2.5 Å, and to Cl within 0.35 more. Two anions are bonded within 2.1 Å, or 2.3 with Cl. A metal's count of O leaves out an added O₂. Its bond to O is broken or made if it passes that length by 0.15 Å on both sides.", "film's_making": "The film is modelled by 7 cubic, periodic and stoichiometric cells of 156 atoms, with no surface and no hydrogen of their own. A learned potential cooled each from a melt, at 10 K/ps from 1,900 to 700 K, at no pressure. 1 more of this film's cells was dropped for beginning to crystallise. r²SCAN relaxed the cells to zero pressure, though a cube keeps a shear stress of about 1 GPa, and aged them: it put a vacancy (neutral, and +2) or a proton at each O, or a hydride beside each metal atom, relaxed, undid that and relaxed again, and kept any form that was over 0.04 eV lower with no O–O or metal–metal bond. A wider search can still find lower ones. A sputtered or ALD film isn't made so, and its structure may differ.", "known_errors": "At 14 sites of seven such defects in two compositions, r²SCAN's search was repeated with about twice the starts and paths. Two, of F and Cl in an O's place, found lower starts and hadn't ended. Of the others' 14 lowest barriers, eight stayed within 0.05 eV, and six fell, by 3 to 23%, so a lower hop is often missed. Converged again in cells four times as large, in r²SCAN at the lower cutoff, 13 barriers moved by 0.06 eV (root mean square; 4% of their mean), and one of them by about 20%. Another, which moves 26 atoms, didn't converge there. At the same structures, 94 r²SCAN barriers, none of them O₂'s, differed in VASP by 0.05 eV (root mean square; 4% of their mean), and the oxide ion's by 9%. Against the RPA at the same structures, 131 barriers of F, Cl, N₂ and the oxide ion differed by 8% in r²SCAN, 4% in HSE06, 5% in DD-PBE0 and 14% in HISS (root mean squares, over their mean of 1.3 eV). These defects' prefactors weren't tested, and nor was the harmonic approximation.", "lab_check": "We know of no measured barrier or rate that is surely this defect's, so these values are unchecked.", "cell": {"atoms": "In24 Zn48 O84", "side_Å": 12.53, "film's_density_g/cm³": 6.17}, "site": "cell 2, site 115, an O that was chosen at random, apart from its cell's others", "charges": [{"charge": "−1", "start": {"it_is": "a fluoride ion", "its_anions": [{"atom": "F", "its_metals_(and_how_many_O_each_has)": "Zn at 2.19 Å (4 O), In at 2.29 Å (4 O), Zn at 2.37 Å (4 O), In at 2.52 Å (5 O), In at 2.55 Å (5 O)", "Bader_charge_e": -0.83}]}, "search": "21 relaxations at neighbouring places, 28 NEBs and 27 saddles, some of which may be the same", "hops": [{"hop": "F moves to another place", "its_move_Å": 2.57, "its_metals": {"kept": "In", "lost": "In2Zn2", "gained": "In"}, "saddles_on_the_way": 1, "film's_change": {"furthest_move": "F by 2.57 Å", "move_over_0.5_Å": "1 F, 2 O, 1 Zn and 2 In", "bonds_broken": "1 In–O and 2 Zn–O", "bonds_made": "2 In–O and 5 Zn–O"}, "saddle": {"its_unstable_mode_moves_most": "F", "its_anions": [{"atom": "F", "its_metals_(and_how_many_O_each_has)": "In at 2.11 Å (4 O), Zn at 2.20 Å (3 O), In at 2.60 Å (4 O)", "Bader_charge_e": -0.81}], "atoms_within_3.5_Å_of_the_moving_F_xyz": "F 0.00 0.00 0.00; In 0.23 -1.74 -1.16; Zn -1.02 -0.88 1.74; In -1.47 2.13 0.25; O -1.36 1.06 1.99; In 1.75 1.98 -0.50; O -0.14 2.36 -1.31; O 2.28 -1.68 -0.50; O 0.66 -1.08 2.67; O -0.15 -2.92 0.51; Zn 0.67 1.01 2.79; O -1.43 -1.19 -2.44; Zn 1.88 -2.06 1.45; O 1.27 2.45 1.59", "imaginary_wavenumber_cm⁻¹": 53}, "end": {"it_is": "a fluoride ion", "its_anions": [{"atom": "F", "its_metals_(and_how_many_O_each_has)": "In at 2.11 Å (4 O), In at 2.22 Å (5 O)", "Bader_charge_e": -0.8}]}, "end_over_the_start_eV": {"r²SCAN": 0.58, "HSE06": 0.63, "DD-PBE0": 0.64, "HISS": 0.7, "HSE06, relaxed": 0.64}, "barrier_eV": {"r²SCAN": 0.83, "HSE06": 0.86, "DD-PBE0": 0.87, "HISS": 0.96, "HSE06, relaxed": 0.82}, "barrier's_range_across_methods": {"eV": 0.14, "percent_of_their_mean": 16}, "zero-point_change_eV": -0.02, "rates": {"100 °C": {"prefactor_THz": 45.0, "log10_of_the_rate_per_second": {"r²SCAN": 2.4, "HSE06": 2.0, "DD-PBE0": 1.9, "HISS": 0.7, "HSE06, relaxed": 2.6}, "range_in_decades": 1.8}, "250 °C": {"prefactor_THz": 44.0, "log10_of_the_rate_per_second": {"r²SCAN": 5.6, "HSE06": 5.3, "DD-PBE0": 5.2, "HISS": 4.4, "HSE06, relaxed": 5.7}, "range_in_decades": 1.3}, "400 °C": {"prefactor_THz": 43.0, "log10_of_the_rate_per_second": {"r²SCAN": 7.4, "HSE06": 7.2, "DD-PBE0": 7.1, "HISS": 6.5, "HSE06, relaxed": 7.5}, "range_in_decades": 1.0}}}, {"hop": "F moves to another place", "its_move_Å": 3.84, "its_metals": {"kept": "In", "lost": "In2Zn2", "gained": "InZn2"}, "saddles_on_the_way": 1, "film's_change": {"furthest_move": "F by 3.84 Å", "move_over_0.5_Å": "1 F, 3 O and 1 Zn", "bonds_broken": "1 Zn–O", "bonds_made": "1 In–O and 2 Zn–O"}, "saddle": {"its_unstable_mode_moves_most": "F", "its_anions": [{"atom": "F", "its_metals_(and_how_many_O_each_has)": "Zn at 2.02 Å (4 O), In at 2.17 Å (4 O)", "Bader_charge_e": -0.8}], "atoms_within_3.5_Å_of_the_moving_F_xyz": "F 0.00 0.00 0.00; Zn -1.21 1.61 -0.08; In -0.24 -0.18 2.15; Zn -1.08 -0.46 -2.30; O -2.04 0.69 1.48; O 1.33 -1.51 1.76; O 0.69 -1.05 -2.39; O 0.27 2.85 -0.33; O -2.15 1.28 -1.78; Zn 1.21 2.64 1.35; O -0.52 -3.20 -0.42; Zn 2.53 -0.69 -1.99; O 0.13 1.83 2.74; Zn -2.37 -2.29 -0.26", "imaginary_wavenumber_cm⁻¹": 63}, "end": {"it_is": "a fluoride ion", "its_anions": [{"atom": "F", "its_metals_(and_how_many_O_each_has)": "Zn at 1.97 Å (3 O), In at 2.21 Å (4 O), Zn at 2.29 Å (4 O), In at 2.58 Å (5 O)", "Bader_charge_e": -0.79}]}, "end_over_the_start_eV": {"r²SCAN": 0.43, "HSE06": 0.37, "DD-PBE0": 0.38, "HISS": 0.35, "HSE06, relaxed": 0.38}, "barrier_eV": {"r²SCAN": 1.18, "HSE06": 1.1, "DD-PBE0": 1.11, "HISS": 1.0, "HSE06, relaxed": 1.11}, "barrier's_range_across_methods": {"eV": 0.18, "percent_of_their_mean": 17}, "zero-point_change_eV": 0.05, "rates": {"100 °C": {"prefactor_THz": 0.58, "log10_of_the_rate_per_second": {"r²SCAN": -4.2, "HSE06": -3.1, "DD-PBE0": -3.2, "HISS": -1.7, "HSE06, relaxed": -3.2}, "range_in_decades": 2.5}, "250 °C": {"prefactor_THz": 0.77, "log10_of_the_rate_per_second": {"r²SCAN": 0.5, "HSE06": 1.3, "DD-PBE0": 1.2, "HISS": 2.3, "HSE06, relaxed": 1.2}, "range_in_decades": 1.8}, "400 °C": {"prefactor_THz": 0.87, "log10_of_the_rate_per_second": {"r²SCAN": 3.1, "HSE06": 3.7, "DD-PBE0": 3.7, "HISS": 4.5, "HSE06, relaxed": 3.6}, "range_in_decades": 1.4}}}], "barriers_of_the_other_hops_that_were_found,_in_r²SCAN_at_the_lower_cutoff_eV": [1.43, 1.91, 1.95, 2.35, 2.59]}], "note_on_the_runs": "A run of rough relaxations has up to four, with the time of all and the steps of the longest.", "run_times": ["rough r²SCAN relaxations of a search, in our DFT code, 6 runs (157 atoms): 117 to 1,624 s each on 4 vCPUs (AMD EPYC, Intel Xeon).", "rough r²SCAN bands, with their saddles and descents, in our DFT code, 28 runs (157 atoms): 149 to 5,165 s each on 4 vCPUs (AMD EPYC, Intel Xeon).", "r²SCAN saddle search and single point, in our DFT code, 2 runs (157 atoms): 241 to 283 s each on 8 vCPUs (AMD EPYC, Intel Xeon).", "single points in HSE06, DD-PBE0, HISS, with the search for lower states, in our DFT code, 4 runs (157 atoms): 41 to 59 s each on one H100.", "HSE06 saddle search and single point, in our DFT code, 2 runs (157 atoms): 35 to 40 s each on one H100.", "r²SCAN relaxation and single point, in our DFT code, 2 runs (157 atoms): 234 to 356 s each on 8 vCPUs (Intel Xeon).", "HSE06 relaxation and single point, in our DFT code, 2 runs (157 atoms): 19 to 36 s each on one H100.", "the whole cell's rough r²SCAN force constants, by finite differences, in our DFT code, 3 runs (157 atoms): 165 to 207 s each on one H100."]}